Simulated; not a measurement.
{"material": "P4₂/mnm MnO₂(101) on R-3m Bi₂Te₃(0001)", "family": "junctions of semiconductors and insulators", "design": {"substrate": "Bi2Te3", "film": "MnO2", "fit": 1}, "method": "One abrupt interface between two stoichiometric slabs in vacuum, at 0 K, with the film strained to the substrate. Indices are on the axes of each space group's standard setting. Each crystal was relaxed beforehand in r²SCAN+rVV10 in VASP. The learned potential PET-MAD ranked its faces and endings, and with D3 chose the arrangement, and but for magnetic metals and some other magnets set the film's thinning and inner displacements and each slab's far face, which DFT holds as they are. r²SCAN+rVV10 in our DFT code (PAW, 480 eV, dipole correction) relaxed up to 6 Å on each side of the interface, and the same atoms of each slab alone, for up to three pairs of endings. The values are those of the pair with the highest work of separation less the cost of its two cuts, which is the potential's less what the bare slabs gain in DFT. Band edges are those of the unstrained bulk crystals in HSE06, plus any spin–orbit shift, lined up by the atoms' potentials in each slab's middle, and followed to the interface along any field there. The spin–orbit shifts of Bi₂Te₃ are HSE06's own, on that build. They're how far the whole zone's edges move, against the mean potential, when the coupling is turned on.", "check_against_measurements": {"summary": "The valence offsets were compared with published measurements on 103 pairs, whatever face was measured, and the conduction offsets on 40, many of them derived from measured gaps. They were 0.91 and 0.93 eV off (root mean square). Half of the valence offsets were within 0.38 eV, but 19 missed by over 1 eV, and the worst by 3.9 eV. Sorted afterwards, those with a face that is said to be made neutral by a partly filled plane, or with a warning of a field, did no better than predicting no change, and those with a gap of over 6 eV were about 1.2 eV off. The work and the dipole are unchecked. About a fifth of the library was added after this comparison: most of its magnets, ordered alloys and semimetals, every crystal of over 24 atoms, and those with Pr, Nd or a noble gas.", "properties": {"valence offset": {"bar": "missed, with a mean error in a change of 0.92 eV, against a bar of 0.35 and 1.76 for predicting no change", "least_change_taken_as_resolved": "0.95 eV"}, "conduction offset": {"bar": "missed, with a mean error in a change of 0.70 eV, against a bar of 0.35 and 1.42 for predicting no change", "least_change_taken_as_resolved": "0.95 eV"}}}, "known_limit": "Our DFT code often warns that a k-mesh, which is shifted off Γ, lacks the crystal's symmetry. For 107 bulk crystals with that warning, the HSE06 gaps were within 0.1 eV of VASP's. Its effect on the slabs is untested.", "warnings": ["HSE06 can miss a magnet's gap by over 1 eV. It makes those of iron(III)'s and chromium(III)'s oxides too wide, and those of manganese(II)'s compounds too narrow.", "Nothing tests how far the two crystals would react in time, or whether this interface could be grown. Other faces, endings or oxygen contents can give very different values."], "caution": "Some of these results are doubtful; see the notes after them.", "substrate": {"formula": "Bi2Te3", "space_group": "R-3m", "lattice_lengths_A": [4.393, 4.393, 31.582], "face": "(0001)", "cells_in_the_ending": 1, "outer_planes_before_relaxing": "Te, Bi at 1.7 Å", "on_the_relaxed_bare_face": "each element's outermost atom lies at a depth of 0.0 Å for Te and 1.7 Å for Bi", "hse06_gap_eV": 0.08, "r2scan_rvv10_gap_without_spin_orbit_coupling_eV": 0.72, "spin_orbit_coupling_included": true, "bare_ionisation_energy_eV": 5.3, "bare_electron_affinity_eV": 5.21}, "film": {"formula": "MnO2", "space_group": "P4_2/mnm", "lattice_lengths_A": [4.381, 4.381, 2.862], "face": "(101)", "cells_in_the_ending": 1, "outer_planes_before_relaxing": "O₂, Mn₂ at 0.7 Å, O₂ at 1.5 Å, O₂ at 2.4 Å", "on_the_relaxed_bare_face": "each element's outermost atom lies at a depth of 0.0 Å for O and 0.8 Å for Mn", "space_group_note": "The group is that without the spins. The cell was relaxed in a magnetic order of lower symmetry.", "note": "The lattice lengths are the unstrained crystal's, and the bare levels the strained film's.", "hse06_gap_eV": 1.77, "r2scan_rvv10_gap_without_spin_orbit_coupling_eV": 0.38, "spin_orbit_coupling_included": false, "bare_ionisation_energy_eV": 7.91, "bare_electron_affinity_eV": 6.14}, "fit": "3 cells of MnO₂(101) on 4 of Bi₂Te₃(0001), with [010] along [1-210], in 66.9 Å² and 222 atoms; the film is strained by +0.3% and −3.1% in the plane and +1.1% along its normal", "values": {"valence_offset_eV": -1.55, "conduction_offset_eV": 0.14, "work_of_separation_J_per_m2": 0.31, "shortest_distance_across_A": 3.18, "interface_dipole_eV": 1.06, "alignment": "between types I and II, as the two conduction edges are nearly level"}, "standard_errors": {"valence_offset_eV": 0.2, "conduction_offset_eV": 0.2, "interface_dipole_eV": 0.2}, "definitions": {"valence_offset_eV": "The film's valence edge less the substrate's.", "conduction_offset_eV": "The film's conduction edge less the substrate's.", "work_of_separation_J_per_m2": "The energy to part the interface into two relaxed slabs, with the film still strained.", "shortest_distance_across_A": "The shortest distance between an atom of the substrate and one of the film.", "interface_dipole_eV": "How far joining raises the film's levels against the substrate's, from where a common vacuum level puts them.", "standard_errors": "Rough allowances for tied endings, a field in a slab, charge in r²SCAN's bands or a semimetal's gap on the k-mesh. They aren't statistical, and leave out the method's own error."}, "search": ["the learned potential PET-MAD, with D3's dispersion, relaxed 32 placings, and has a work of separation of 0.31 J/m² for this one", "Bi₂Te₃ ends, before relaxing and in one cell of its face, in Te, Bi at 1.7 Å", "MnO₂ ends, before relaxing and in one cell of its face, in O₂, Mn₂ at 0.7 Å, O₂ at 1.5 Å, O₂ at 2.4 Å", "the potential has no spin, and was given Ge in place of Mn"], "other_endings": [], "bonding": "shortest distance across 3.18 Å (O–Te, the film's atom first); contacts within 1.17 times their covalent radii and 0.7 Å of both atoms' shortest: none", "magnetism": ["bulk MnO₂ is antiferromagnetic, with 2.7 µB on Mn, which came lowest from 7 collinear starts in VASP's r²SCAN before it was relaxed, by 5 meV for each magnetic atom; longer and non-collinear orders weren't tried, and the real crystal's may differ", "in our DFT code's spheres, which differ from VASP's, its magnetic atoms nearest the interface have 2.2 µB on Mn, against 2.2 µB on Mn at the bare face; inside the slab they have 2.4 µB on Mn", "MnO₂'s cells are counted as magnetic ones, and its slab's moments needn't cancel", "with spins started as in the bulk, the joined cell has 0.0 µB, and its parts 0.0"], "moments_of_the_structures_atoms_bohr_magnetons": [0.0, -0.0, 0.0, 0.0, -0.0, 0.0, 0.0, 0.0, 0.0, 0.0, 0.0, -0.0, -0.0, -0.0, -0.0, 0.0, -0.0, -0.0, -0.0, 0.0, 0.0, -0.0, -0.0, 0.0, 0.0, 0.0, 0.0, -0.0, 0.0, 0.0, -0.0, -0.0, -0.0, -0.0, 0.0, -0.0, -0.0, -0.0, -0.0, -0.0, -0.0, 0.0, 0.0, 0.0, 0.0, 0.0, -0.0, 0.0, -0.0, 0.0, -0.0, 0.0, 0.0, -0.0, -0.0, -0.0, -0.0, -0.0, -0.0, -0.0, -0.02, 0.02, 2.25, -2.25, -0.07, 0.07, -0.01, 0.01, 2.37, -2.36, -0.03, 0.03, -0.05, 0.05, 2.36, -2.36, -0.05, 0.05, -0.04, 0.04, 2.36, -2.36, -0.05, 0.05, -0.05, 0.05, 2.36, -2.36, -0.05, 0.05, -0.05, 0.05, 2.36, -2.36, -0.04, 0.05, -0.05, 0.05, 2.36, -2.36, -0.05, 0.05, -0.04, 0.04, 2.34, -2.34, -0.02, 0.02, -0.06, 0.05, 2.23, -2.24, -0.02, 0.02, -0.02, 0.02, 2.25, -2.25, -0.07, 0.07, -0.01, 0.01, 2.37, -2.37, -0.03, 0.03, -0.05, 0.05, 2.36, -2.36, -0.05, 0.05, -0.04, 0.04, 2.36, -2.36, -0.05, 0.05, -0.05, 0.05, 2.36, -2.36, -0.05, 0.05, -0.05, 0.05, 2.36, -2.36, -0.05, 0.05, -0.05, 0.05, 2.36, -2.36, -0.05, 0.05, -0.04, 0.04, 2.34, -2.34, -0.02, 0.02, -0.05, 0.06, 2.24, -2.24, -0.03, 0.03, -0.02, 0.02, 2.25, -2.25, -0.07, 0.07, -0.01, 0.01, 2.36, -2.37, -0.03, 0.03, -0.05, 0.05, 2.36, -2.36, -0.05, 0.05, -0.04, 0.04, 2.36, -2.36, -0.05, 0.05, -0.05, 0.05, 2.36, -2.36, -0.05, 0.05, -0.05, 0.05, 2.36, -2.36, -0.04, 0.04, -0.05, 0.05, 2.36, -2.36, -0.05, 0.05, -0.04, 0.04, 2.34, -2.34, -0.02, 0.02, -0.06, 0.06, 2.24, -2.24, -0.02, 0.03], "structure": {"cell_A": [[4.393, 0.0, 0.0], [0.0, 15.218, 0.0], [0.0, 0.0, 67.2]], "symbols": "Te Bi Te Bi Te Te Bi Te Bi Te Te Bi Te Bi Te Te Bi Te Bi Te Te Bi Te Bi Te Te Bi Te Bi Te Te Bi Te Bi Te Te Bi Te Bi Te Te Bi Te Bi Te Te Bi Te Bi Te Te Bi Te Bi Te Te Bi Te Bi Te O O Mn Mn O O O O Mn Mn O O O O Mn Mn O O O O Mn Mn O O O O Mn Mn O O O O Mn Mn O O O O Mn Mn O O O O Mn Mn O O O O Mn Mn O O O O Mn Mn O O O O Mn Mn O O O O Mn Mn O O O O Mn Mn O O O O Mn Mn O O O O Mn Mn O O O O Mn Mn O O O O Mn Mn O O O O Mn Mn O O O O Mn Mn O O O O Mn Mn O O O O Mn Mn O O O O Mn Mn O O O O Mn Mn O O O O Mn Mn O O O O Mn Mn O O O O Mn Mn O O O O Mn Mn O O", "substrate_atoms": 60, "positions_from_the_learned_potential_A": [[0.01, 0.0, 7.34], [2.2, 1.27, 9.05], [0.0, 2.54, 11.11], [0.0, 0.0, 13.15], [2.2, 1.27, 14.87], [0.0, 2.54, 17.88], [2.2, 3.8, 19.6], [2.2, 1.27, 21.64], [0.0, 2.54, 23.68], [2.2, 3.8, 25.4], [2.2, 1.27, 28.41], [4.39, 2.54, 30.13], [0.02, 15.22, 32.15], [2.22, 1.27, 34.25], [0.05, 2.54, 35.95], [2.2, 3.81, 7.34], [0.01, 5.08, 9.05], [2.2, 6.34, 11.11], [2.2, 3.8, 13.15], [4.39, 5.07, 14.87], [2.2, 6.34, 17.88], [4.39, 7.61, 19.6], [4.39, 5.07, 21.64], [2.2, 6.34, 23.68], [4.39, 7.61, 25.4], [0.0, 5.07, 28.41], [2.2, 6.34, 30.13], [2.19, 3.8, 32.13], [0.02, 5.06, 34.2], [2.19, 6.34, 35.87], [0.01, 7.61, 7.34], [2.2, 8.88, 9.05], [0.0, 10.15, 11.11], [0.0, 7.61, 13.15], [2.2, 8.88, 14.87], [0.0, 10.15, 17.88], [2.2, 11.41, 19.6], [2.2, 8.88, 21.64], [0.0, 10.15, 23.68], [2.2, 11.41, 25.4], [2.2, 8.88, 28.41], [4.39, 10.15, 30.13], [4.39, 7.61, 32.15], [2.17, 8.89, 34.26], [4.38, 10.14, 35.96], [2.2, 11.42, 7.34], [0.01, 12.69, 9.05], [2.2, 13.95, 11.11], [2.2, 11.41, 13.15], [4.39, 12.68, 14.87], [2.2, 13.95, 17.88], [4.39, 15.22, 19.6], [4.39, 12.68, 21.64], [2.2, 13.95, 23.68], [4.39, 15.22, 25.4], [0.0, 12.68, 28.41], [2.2, 13.95, 30.13], [2.2, 11.42, 32.13], [4.38, 12.66, 34.21], [2.2, 13.95, 35.88], [4.35, 12.48, 59.86], [0.61, 15.02, 59.86], [1.16, 13.57, 59.03], [3.79, 0.89, 59.03], [2.76, 14.64, 58.39], [2.2, 12.1, 58.39], [0.03, 0.83, 57.31], [0.54, 13.51, 57.31], [1.42, 12.02, 56.64], [3.54, 14.56, 56.64], [2.73, 13.08, 55.89], [2.23, 0.4, 55.89], [0.02, 14.5, 54.94], [0.54, 11.96, 54.94], [1.38, 0.35, 54.2], [3.58, 13.03, 54.2], [2.69, 11.6, 53.44], [2.27, 14.14, 53.44], [0.07, 12.94, 52.53], [0.49, 0.26, 52.53], [1.38, 14.05, 51.78], [3.58, 1.37, 51.78], [2.69, 15.16, 51.02], [2.27, 12.62, 51.02], [0.07, 1.28, 50.11], [0.49, 13.96, 50.11], [1.38, 12.53, 49.36], [3.58, 15.07, 49.36], [2.69, 13.64, 48.6], [2.27, 0.96, 48.6], [0.07, 14.98, 47.69], [0.49, 12.44, 47.69], [1.38, 0.87, 46.93], [3.58, 13.55, 46.93], [2.69, 12.12, 46.18], [2.27, 14.66, 46.18], [0.07, 13.46, 45.27], [0.49, 0.78, 45.27], [1.38, 14.57, 44.51], [3.58, 12.03, 44.51], [2.74, 0.42, 43.76], [2.22, 13.1, 43.76], [0.03, 11.98, 42.81], [0.54, 14.52, 42.81], [1.35, 13.04, 42.08], [3.61, 0.35, 42.08], [2.73, 14.08, 41.39], [2.23, 11.55, 41.39], [0.0, 0.27, 40.31], [0.56, 12.96, 40.31], [1.58, 11.47, 39.69], [3.37, 14.0, 39.7], [2.79, 12.56, 38.84], [2.16, 15.1, 38.85], [4.35, 2.34, 59.86], [0.61, 4.88, 59.86], [1.16, 3.42, 59.03], [3.79, 5.96, 59.03], [2.76, 4.49, 58.39], [2.2, 1.96, 58.39], [0.03, 5.9, 57.31], [0.54, 3.37, 57.31], [1.42, 1.88, 56.64], [3.54, 4.41, 56.64], [2.73, 2.94, 55.89], [2.23, 5.47, 55.89], [0.02, 4.35, 54.94], [0.54, 1.82, 54.94], [1.38, 5.42, 54.2], [3.58, 2.88, 54.2], [2.69, 1.46, 53.44], [2.27, 4.0, 53.44], [0.07, 2.79, 52.53], [0.49, 5.33, 52.53], [1.38, 3.9, 51.78], [3.58, 6.44, 51.78], [2.69, 5.01, 51.02], [2.27, 2.48, 51.02], [0.07, 6.35, 50.11], [0.49, 3.81, 50.11], [1.38, 2.38, 49.36], [3.58, 4.92, 49.36], [2.69, 3.5, 48.6], [2.27, 6.03, 48.6], [0.07, 4.83, 47.69], [0.49, 2.29, 47.69], [1.38, 5.94, 46.93], [3.58, 3.4, 46.93], [2.69, 1.98, 46.18], [2.27, 4.51, 46.18], [0.07, 3.31, 45.27], [0.49, 5.85, 45.27], [1.38, 4.42, 44.51], [3.58, 1.89, 44.51], [2.74, 5.49, 43.76], [2.22, 2.95, 43.76], [0.03, 1.83, 42.81], [0.54, 4.37, 42.81], [1.34, 2.89, 42.08], [3.61, 5.43, 42.08], [2.73, 3.94, 41.39], [2.22, 1.4, 41.4], [0.0, 5.34, 40.31], [0.55, 2.81, 40.31], [1.58, 1.32, 39.7], [3.37, 3.85, 39.69], [2.78, 2.41, 38.84], [2.17, 4.95, 38.84], [4.35, 7.41, 59.86], [0.61, 9.95, 59.86], [1.16, 8.49, 59.03], [3.79, 11.03, 59.03], [2.76, 9.57, 58.39], [2.2, 7.03, 58.39], [0.03, 10.98, 57.31], [0.54, 8.44, 57.31], [1.42, 6.95, 56.64], [3.54, 9.49, 56.64], [2.73, 8.01, 55.89], [2.23, 10.55, 55.89], [0.02, 9.43, 54.94], [0.54, 6.89, 54.94], [1.38, 10.49, 54.2], [3.58, 7.96, 54.2], [2.69, 6.53, 53.44], [2.27, 9.07, 53.44], [0.07, 7.87, 52.53], [0.49, 10.4, 52.53], [1.38, 8.98, 51.78], [3.58, 11.51, 51.78], [2.69, 10.09, 51.02], [2.27, 7.55, 51.02], [0.07, 11.42, 50.11], [0.49, 8.88, 50.11], [1.38, 7.46, 49.36], [3.58, 9.99, 49.36], [2.69, 8.57, 48.6], [2.27, 11.11, 48.6], [0.07, 9.9, 47.69], [0.49, 7.37, 47.69], [1.38, 11.01, 46.93], [3.58, 8.48, 46.93], [2.69, 7.05, 46.18], [2.27, 9.59, 46.18], [0.07, 8.38, 45.27], [0.49, 10.92, 45.27], [1.38, 9.49, 44.51], [3.58, 6.96, 44.51], [2.74, 10.56, 43.76], [2.22, 8.03, 43.76], [0.03, 6.91, 42.81], [0.54, 9.44, 42.81], [1.35, 7.96, 42.08], [3.61, 10.5, 42.08], [2.73, 9.01, 41.39], [2.23, 6.48, 41.39], [0.0, 10.42, 40.31], [0.56, 7.89, 40.31], [1.58, 6.4, 39.7], [3.37, 8.94, 39.69], [2.8, 7.49, 38.85], [2.17, 10.03, 38.84]], "relaxed_positions_A": [[0.01, 0.0, 7.34], [2.2, 1.27, 9.05], [0.0, 2.54, 11.11], [0.0, 0.0, 13.15], [2.2, 1.27, 14.87], [0.0, 2.54, 17.88], [2.2, 3.8, 19.6], [2.2, 1.27, 21.64], [0.0, 2.54, 23.68], [2.2, 3.8, 25.4], [2.2, 1.27, 28.41], [4.39, 2.54, 30.13], [0.02, 15.22, 32.18], [2.21, 1.27, 34.27], [0.04, 2.54, 35.99], [2.2, 3.81, 7.34], [0.01, 5.08, 9.05], [2.2, 6.34, 11.11], [2.2, 3.8, 13.15], [4.39, 5.07, 14.87], [2.2, 6.34, 17.88], [4.39, 7.61, 19.6], [4.39, 5.07, 21.64], [2.2, 6.34, 23.68], [4.39, 7.61, 25.4], [0.0, 5.07, 28.41], [2.2, 6.34, 30.13], [2.18, 3.8, 32.15], [0.02, 5.07, 34.2], [2.18, 6.34, 35.91], [0.01, 7.61, 7.34], [2.2, 8.88, 9.05], [0.0, 10.15, 11.11], [0.0, 7.61, 13.15], [2.2, 8.88, 14.87], [0.0, 10.15, 17.88], [2.2, 11.41, 19.6], [2.2, 8.88, 21.64], [0.0, 10.15, 23.68], [2.2, 11.41, 25.4], [2.2, 8.88, 28.41], [4.39, 10.15, 30.13], [4.39, 7.61, 32.18], [2.18, 8.89, 34.28], [4.38, 10.15, 36.01], [2.2, 11.42, 7.34], [0.01, 12.69, 9.05], [2.2, 13.95, 11.11], [2.2, 11.41, 13.15], [4.39, 12.68, 14.87], [2.2, 13.95, 17.88], [4.39, 15.22, 19.6], [4.39, 12.68, 21.64], [2.2, 13.95, 23.68], [4.39, 15.22, 25.4], [0.0, 12.68, 28.41], [2.2, 13.95, 30.13], [2.19, 11.41, 32.15], [4.38, 12.68, 34.2], [2.18, 13.95, 35.91], [4.35, 12.5, 59.73], [0.61, 15.04, 59.74], [1.16, 13.59, 58.9], [3.79, 0.91, 58.9], [2.76, 14.66, 58.27], [2.2, 12.12, 58.27], [0.03, 0.85, 57.19], [0.54, 13.53, 57.19], [1.42, 12.04, 56.52], [3.54, 14.58, 56.52], [2.73, 13.1, 55.77], [2.23, 0.42, 55.77], [0.02, 14.52, 54.82], [0.54, 11.98, 54.82], [1.38, 0.37, 54.08], [3.58, 13.05, 54.08], [2.69, 11.62, 53.32], [2.27, 14.16, 53.32], [0.07, 12.96, 52.41], [0.49, 0.28, 52.41], [1.38, 14.07, 51.66], [3.58, 1.39, 51.66], [2.69, 15.18, 50.9], [2.27, 12.64, 50.9], [0.07, 1.3, 49.99], [0.49, 13.98, 49.99], [1.38, 12.55, 49.23], [3.58, 15.09, 49.23], [2.69, 13.66, 48.48], [2.27, 0.98, 48.48], [0.07, 15.0, 47.57], [0.49, 12.46, 47.57], [1.38, 0.89, 46.81], [3.58, 13.57, 46.81], [2.69, 12.14, 46.06], [2.27, 14.68, 46.06], [0.07, 13.48, 45.15], [0.49, 0.8, 45.14], [1.38, 14.59, 44.39], [3.58, 12.05, 44.39], [2.73, 0.42, 43.64], [2.22, 13.11, 43.64], [0.02, 12.0, 42.71], [0.55, 14.53, 42.71], [1.34, 13.05, 41.97], [3.62, 0.37, 41.97], [2.75, 14.07, 41.29], [2.21, 11.54, 41.29], [0.01, 0.31, 40.29], [0.55, 12.99, 40.29], [1.53, 11.45, 39.64], [3.43, 13.99, 39.65], [2.74, 12.56, 38.87], [2.23, 15.1, 38.88], [4.35, 2.36, 59.73], [0.61, 4.9, 59.74], [1.16, 3.44, 58.9], [3.79, 5.98, 58.9], [2.76, 4.51, 58.27], [2.2, 1.98, 58.27], [0.03, 5.92, 57.19], [0.54, 3.39, 57.19], [1.42, 1.9, 56.52], [3.54, 4.43, 56.52], [2.73, 2.96, 55.77], [2.23, 5.49, 55.77], [0.02, 4.38, 54.82], [0.54, 1.84, 54.82], [1.38, 5.44, 54.08], [3.58, 2.9, 54.08], [2.69, 1.48, 53.32], [2.27, 4.02, 53.32], [0.07, 2.81, 52.41], [0.49, 5.35, 52.41], [1.38, 3.92, 51.66], [3.58, 6.46, 51.66], [2.69, 5.03, 50.9], [2.27, 2.5, 50.9], [0.07, 6.37, 49.99], [0.49, 3.83, 49.99], [1.38, 2.4, 49.23], [3.58, 4.94, 49.23], [2.69, 3.52, 48.48], [2.27, 6.05, 48.48], [0.07, 4.85, 47.57], [0.49, 2.31, 47.57], [1.38, 5.96, 46.81], [3.58, 3.42, 46.81], [2.69, 2.0, 46.06], [2.27, 4.53, 46.06], [0.07, 3.33, 45.15], [0.49, 5.87, 45.14], [1.38, 4.44, 44.39], [3.58, 1.91, 44.39], [2.73, 5.5, 43.64], [2.22, 2.96, 43.64], [0.02, 1.85, 42.71], [0.55, 4.39, 42.71], [1.34, 2.9, 41.97], [3.62, 5.44, 41.97], [2.75, 3.93, 41.29], [2.21, 1.39, 41.29], [0.02, 5.38, 40.29], [0.55, 2.84, 40.29], [1.52, 1.31, 39.64], [3.43, 3.84, 39.64], [2.72, 2.42, 38.88], [2.23, 4.95, 38.88], [4.35, 7.43, 59.73], [0.61, 9.97, 59.74], [1.16, 8.51, 58.9], [3.79, 11.05, 58.9], [2.76, 9.59, 58.27], [2.2, 7.05, 58.27], [0.03, 11.0, 57.19], [0.54, 8.46, 57.19], [1.42, 6.97, 56.52], [3.54, 9.51, 56.52], [2.73, 8.03, 55.77], [2.23, 10.57, 55.77], [0.02, 9.45, 54.82], [0.54, 6.91, 54.82], [1.38, 10.51, 54.08], [3.58, 7.98, 54.08], [2.69, 6.55, 53.32], [2.27, 9.09, 53.32], [0.07, 7.89, 52.41], [0.49, 10.42, 52.41], [1.38, 9.0, 51.66], [3.58, 11.53, 51.66], [2.69, 10.11, 50.9], [2.27, 7.57, 50.9], [0.07, 11.44, 49.99], [0.49, 8.9, 49.99], [1.38, 7.48, 49.23], [3.58, 10.01, 49.23], [2.69, 8.59, 48.48], [2.27, 11.13, 48.48], [0.07, 9.92, 47.57], [0.49, 7.39, 47.57], [1.38, 11.03, 46.81], [3.58, 8.5, 46.81], [2.69, 7.07, 46.06], [2.27, 9.61, 46.06], [0.07, 8.41, 45.15], [0.49, 10.94, 45.14], [1.38, 9.51, 44.39], [3.58, 6.98, 44.39], [2.73, 10.57, 43.64], [2.23, 8.03, 43.64], [0.02, 6.93, 42.71], [0.55, 9.46, 42.71], [1.34, 7.98, 41.97], [3.62, 10.51, 41.97], [2.75, 9.0, 41.28], [2.21, 6.47, 41.29], [0.02, 10.46, 40.29], [0.56, 7.92, 40.28], [1.53, 6.38, 39.64], [3.44, 8.92, 39.63], [2.74, 7.49, 38.88], [2.22, 10.02, 38.88]], "largest_force_eV_per_A": 0.06}, "notes_on_the_results": {"warnings": ["Spin–orbit coupling may close or invert Bi₂Te₃'s gap, so its edges may be out by a few tenths of an eV.", "In r²SCAN's narrower gaps the two crystals' bands overlap, so charge that passes between them may make the offsets too small.", "The comparison with measurements had no search of the whole zone, and took every spin–orbit shift from r²SCAN, so it doesn't test how the edges of Bi₂Te₃ are found here."]}, "run_times": ["structure search with the learned potential PET-MAD and D3 (222 atoms): 811 s on 16 vCPUs (AMD EPYC).", "r²SCAN+rVV10 potentials and edges of a bulk crystal in our DFT code, 2 runs (5 to 6 atoms): 7 s each on 16 vCPUs (AMD EPYC).", "HSE06 band edges of a bulk crystal in our DFT code, 2 runs (5 to 6 atoms): 10 to 12 s each on 16 vCPUs (AMD EPYC).", "r²SCAN+rVV10 relaxation of a slab in our DFT code (222 atoms): 1,706 s on 60 vCPUs (AMD EPYC).", "r²SCAN+rVV10 single point of a slab in our DFT code (222 atoms): 412 s on 60 vCPUs (AMD EPYC).", "r²SCAN+rVV10 relaxation of a slab in our DFT code, 2 runs (60 to 162 atoms): 28 to 927 s each on 16 vCPUs (AMD EPYC).", "r²SCAN+rVV10 single point of a slab in our DFT code, 2 runs (60 to 162 atoms): 54 to 301 s each on 16 vCPUs (AMD EPYC, Intel Xeon).", "HSE06 band edges of Bi₂Te₃, at listed points and over the zone, in our DFT code (5 atoms): 14 s on 16 vCPUs (AMD EPYC).", "HSE06 band edges of Bi₂Te₃ over the zone, without and with spin–orbit coupling, each started from r²SCAN, in our DFT code (5 atoms): 174 s on 16 vCPUs (Intel Xeon).", "HSE06 band edges of MnO₂, at listed points and over the zone, in our DFT code (6 atoms): 13 s on 16 vCPUs (AMD EPYC)."]}